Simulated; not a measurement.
{"formula": "La7Pd2Zn", "space_group": "P4/mbm", "property": "Bader charges", "method": {"name": "r²SCAN, with Bader's analysis of the density", "program": "our DFT code", "known_error": "In our tests on over 100 crystals, our DFT code's and VASP's mean charges of an element differed by 0.01 e in the median, and by about 0.3 e at most, in perchlorates, where our DFT code's match a calculation with all the electrons."}, "notes": ["Sites are numbered by element in the order of the structure's list, and are given only where an element's atoms differ by 0.05 e or more.", "A Bader charge is not an oxidation state: in a salt it's usually smaller, and in an alloy it also counts how the atoms share the space.", "Our own script averages the atoms' charges, and gives any maximum of the density on a bond between two like atoms of a non-metal or metalloid to those atoms.", "Electrons between the atoms, as in an electride, count as an atom's unless the density has a maximum there."], "structure": {"cell": {"a": 12.536, "c": 3.92}, "sites": [["La", "2c", 0, 0.5, 0.5], ["La", "4g", 0.1813, 0.6813, 0], ["La", "8j", 0.0557, 0.198, 0.5], ["Pd", "4g", 0.3696, 0.8696, 0], ["Zn", "2a", 0, 0, 0]], "relaxed_in": "r²SCAN", "starting_structure": "a guess, made by putting other elements into another crystal's structure, and relaxing or resizing it with learned potentials"}, "values": {"mean_charges_e": {"La": 0.73, "Pd": -1.77, "Zn": -1.56}, "charges_of_unlike_sites_e": {"La1": 0.88, "La2": 0.46, "La3": 0.83}, "mean_basin_volumes_Å3": {"La": 30.4, "Pd": 31.4, "Zn": 32.3}}, "ground_state": {"method": "r²SCAN", "program": "our DFT code", "energy_above_hull_meV_per_atom": 0, "magnetic_order": "none"}, "run_times": {"this_property": ["Our DFT code, r²SCAN single point with Bader charges (20 atoms, 144 k-points): 32 s on 16 vCPUs (AMD EPYC)."]}}